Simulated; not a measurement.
{"formula": "Ba3SrOs2O9", "space_group": "P-3m1", "property": "magnetic ground state among collinear orders", "method": {"name": "r²SCAN", "program": "dft", "known_error": "On insulators without a U in our tests, it told rightly whether a magnet has a net moment or is an antiferromagnet in 124 of 135, missed measured ordered moments by 0.4 μB on average, and gave an order to 9 of 22 that really have none. Its competing phases and elements may have used any of our builds. Put on one zero, their energies agreed within 0.13 meV per atom in nine of ten, but about one magnetic run in fifty ended in another state."}, "notes": ["The moments are spins alone, and a site's is that within a sphere whose radius is about 0.4 of its atom's shortest bond. That holds only a third to three quarters of a 4d or 5d ion's spin.", "A label such as O2 counts that element's sites, in the structure's order.", "The values with spin–orbit coupling rest on a further run, with no atom moved and the spins started along c. All the others leave it out.", "With spin–orbit coupling a gap in r²SCAN is usually too narrow, so it needn't be nearer the real one than the gap without.", "The magnetic orders were compared without spin–orbit coupling, which is strong on Os, and can change which is lowest."], "caution": "Some of these results are doubtful; see the notes after them.", "structure": {"cell": {"a": 5.896, "c": 7.352}, "sites": [["Ba", "1a", 0, 0, 0], ["Ba", "2d", "1/3", "2/3", 0.3246], ["Sr", "1b", 0, 0, 0.5], ["Os", "2d", "1/3", "2/3", 0.847], ["O", "3e", 0.5, 0, 0], ["O", "6i", 0.1818, 0.8182, 0.697]], "relaxed_in": "r²SCAN", "starting_structure": "a guess, made by putting other elements into another crystal's structure, and relaxing or resizing it with learned potentials"}, "values": {"magnetic_order": "antiferromagnetic", "kind_of_order_is_decided_in_this_method": true, "net_moment_μB_per_formula_unit": 0.0, "site_moments_μB": {"Os": [1.15, -1.15], "O2": [0.12, -0.12]}, "with_spin_orbit": {"sizes_of_spin_moments_μB": {"Os": 1.11}}, "without_it_on_the_same_k_points": {"sizes_of_spin_moments_μB": {"Os": 1.15}}, "list_of_orders": [{"order": "the ground state's order (spins opposed in all of the Os–Os pairs at 4.15 Å and all at 6.11 Å)", "energy_meV_per_magnetic_atom": -217}, {"order": "spins opposed in all of the Os–Os pairs at 4.15 Å and none at 6.11 Å", "energy_meV_per_magnetic_atom": -201}, {"order": "spins opposed in 2/3 of the Os–Os pairs at 4.15 Å and 2/3 at 6.11 Å", "energy_meV_per_magnetic_atom": -169}, {"order": "spins opposed in 2/3 of the Os–Os pairs at 4.15 Å and 1/3 at 6.11 Å", "energy_meV_per_magnetic_atom": -163}, {"order": "parallel spins", "energy_meV_per_magnetic_atom": 0}]}, "ground_state": {"method": "r²SCAN", "program": "dft", "energy_above_hull_meV_per_atom": 0}, "notes_on_the_results": {"notes": ["By their coarse meshes of k-points, the list's energies can be several meV off.", "Spins are opposed in all of the Os–Os pairs at 4.08 Å and in none at 5.90 Å. The spins form alternating (001) layers, 2.2 to 5.1 Å apart. The pairs that O bridges at over 140° are Os–O–Os at 4.08 Å (180°), all opposed.", "This is the lowest state found from nine collinear starts. The list's distances and energies, per Os, are from rougher runs with fewer k-points, on the structure relaxed from parallel spins. With the two compared states relaxed and with the full k-points, this state lies 246 meV per Os below parallel spins. The list leaves out further states, from −103 up.", "Without a U, the gap in r²SCAN of a compound with moments on an open d shell can be several times too narrow."]}}